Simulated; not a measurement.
{"property": "how strain changes a point defect's energies", "host": "wurtzite AlN", "formula": "AlN", "defect": "B on a site of Al paired with C on a site of N", "symbol": "B_Al–C_N", "method": "Plane-wave PAW DFT, in a supercell of 300 sites with one k-point at Γ, Gaussian smearing of 0.01 eV and no symmetry, at 0 K and without vibrations, dispersion or spin–orbit coupling. Each charge starts from its own lowest site, structure and spin, which a search of many sites, rebonded shapes and random moves had found in r²SCAN and HSE06, without strain and with an older build. HSE06 relaxed the atoms to 0.005 eV/Å without strain, and to 0.01 at each strain of the series. DD-r²SCAN and r²SCAN each moved the atoms again, without strain. Each method has its own lattice and elastic constants, and its cutoff's middle is 510 eV in HSE06, 570 eV in DD-r²SCAN and 570 eV in r²SCAN. DD-r²SCAN is a dielectric-dependent global hybrid on r²SCAN, whose 23.6% of exact exchange is the inverse of r²SCAN's optical permittivity. G₀W₀ gives only the slope of the host's gap, on r²SCAN's orbitals and lattice and among 6×6×2 k-points, and warned that its gap or screening isn't converged. Each relaxed cell was searched for lower electronic states, with an open shell's net spin held. A strained one starts from the unstrained structure and magnetic order, so another form may come lower under strain. Dipoles come from the stress less the perfect supercell's, averaged over the defect's own symmetry. Charged formation energies have Kumagai and Oba's correction, with r²SCAN's static permittivity and its slope in the strain. Their dipoles take the band edge's own slope, in place of the program's estimated offset.", "known_error": "Against measurements, and as a share of their mean size, HSE06 missed the volumes of 12 dopants in Si, Ge, GaAs and diamond by 20% on average, the pressure shifts of 16 levels in Si, Ge, GaAs and InP by 19%, and the traceless dipoles of 6 defects in Si and diamond by 26%, with every clear sign right. Most of those levels' shifts are largely the band's own. No other host was checked, and so no oxide or nitride.", "definitions": "Strain and stress are positive in tension. The conventional cell's a lies along x and its b in the plane of x and y, and tensors are listed as xx, yy, zz, yz, xz and xy. The elastic dipole is minus the formation energy's slope in the strain, with the atoms' chemical potentials fixed. The relaxation volume is that energy's slope in the pressure, where 1 Å³ is 6.24 meV/GPa. It's the crystal's change of volume at a fixed number of sites. An atom's listed neighbours are only its nearest, and may leave out bonds that are over about a tenth longer. A charged defect's values depend on where its electrons go, and have the Fermi level tied to the valence band's top unless they name the conduction band. Where a strain splits either edge, dipoles and slopes take its mean, while the series takes the highest valence state and the lowest conduction one. Under biaxial strain the crystal is a film on the named plane with a free face, and under uniaxial stress a bar along the named direction with free sides, both by linear elasticity. Slopes are for the printed orientation under each equivalent plane or direction. The series takes at each sign the one that lowers the energy most, as if the defect could turn. Each charge is oriented and turned by itself, so the difference of two charges' printed slopes needn't be a level's. The values hold only for the printed form and its copies under the host's symmetry. Any form on an unlike site or along an unlike bond (basal instead of along c, or the reverse) wasn't strained, though it can lie close in energy and have slopes of the other sign.", "notes": ["By the search it can also take the charge +3 and +5, at which it wasn't strained.", "At a biaxial strain of -2% in HSE06, the charge 0 may have changed its form, as its energy is 44 meV lower than the stresses account for."], "host_crystal": {"space_group": "P6_3mc", "a_b_c_Å": {"HSE06": [3.105, 3.105, 4.968], "DD-r²SCAN": [3.094, 3.094, 4.951], "r²SCAN": [3.107, 3.107, 4.979]}, "volume_per_atom_Å3": {"HSE06": 10.37, "DD-r²SCAN": 10.26, "r²SCAN": 10.41}, "bulk_modulus_GPa": {"HSE06": 212, "DD-r²SCAN": 220, "r²SCAN": 210}, "elastic_constants_in_HSE06_GPa": {"C11": 406, "C12": 140, "C13": 110, "C33": 381, "C44": 123, "C66": 133}, "band_gap_eV": {"HSE06": 5.62, "DD-r²SCAN": 6.79, "r²SCAN": 4.91}, "gap_under_pressure_meV_per_GPa": {"HSE06": 43.7, "DD-r²SCAN": 43.8, "r²SCAN": 42.1, "G₀W₀": 47.5}, "dipole_to_add_per_unit_charge_for_the_conduction_band_in_HSE06_eV": [12.2, 12.2, 4.4, 0.0, 0.0, 0.0]}, "states": [{"charge": 2, "net_spin_μB": 1, "structure_in_HSE06": {"point_group_within_0.04_Å": "m", "in_words": "One B has 2 N at 1.50 Å and 1 C at 1.54 Å, and lies 0.51 Å from a site of Al, which in the perfect crystal has 4 neighbours at a mean 1.89 Å. One C lies between the sites, with 1 N at 1.53 Å and 1 B at 1.54 Å. A site of N, which in the perfect crystal has 4 neighbours at a mean 1.89 Å, is empty, with 2 Al at 1.96 Å, 1 B at 2.15 Å and 1 Al at 2.61 Å from its middle. The host's other largest moves are Al by 0.71 Å. The largest moments, in μB, are 0.51 on C.", "nearest_atoms_Å": ["B -1.00 0.58 -0.20", "C 0.14 -0.08 0.60", "N -2.18 -0.31 -0.45", "N -0.82 2.05 -0.45", "N -0.47 0.27 1.96", "Al 2.40 0.46 0.35", "Al 0.80 -2.30 0.35", "Al 0.84 -0.48 -3.02"]}, "Bader_charges_and_volumes_in_HSE06": "B +2.19 e and 2.1 Å³; C -1.31 e and 15.7 Å³; the perfect host's Al +2.48 e and 3.7 Å³; the perfect host's N -2.48 e and 17.0 Å³", "elastic_dipole_eV": {"HSE06": [-7.7, -12.6, 14.6, -5.6, 9.7, -4.3], "DD-r²SCAN": [-7.7, -12.8, 14.7, -5.7, 9.9, -4.4], "r²SCAN": [-7.2, -12.0, 15.1, -5.5, 9.6, -4.2]}, "relaxation_volume_Å3": {"HSE06": -0.6, "DD-r²SCAN": -0.6, "r²SCAN": -0.2}, "relaxation_volume_with_the_Fermi_level_at_the_conduction_band_Å3": {"HSE06": 13.4, "DD-r²SCAN": 13.5, "r²SCAN": 13.2}, "slopes_of_the_formation_energy": {"meV_per_%_of_biaxial_strain": {"(0 0 1)": {"HSE06": 287, "DD-r²SCAN": 288, "r²SCAN": 275}}, "meV_per_%_of_strain_under_uniaxial_stress": {"[1 0 0], [0 1 0]": {"HSE06": 70, "DD-r²SCAN": 70, "r²SCAN": 67}, "[1 1 0]": {"HSE06": 166, "DD-r²SCAN": 168, "r²SCAN": 161}}}}, {"charge": 0, "net_spin_μB": 1, "structure_in_HSE06": {"point_group_within_0.04_Å": "1", "in_words": "One B has 1 C at 1.65 Å and 3 N at 1.66 to 1.69 Å, and lies on a site of Al, which in the perfect crystal has 4 neighbours at a mean 1.89 Å. One C has 1 B at 1.65 Å and 3 Al at 2.00 to 2.10 Å, and lies 0.32 Å from a site of N, which in the perfect crystal has 4 neighbours at a mean 1.89 Å. The largest moments, in μB, are 0.50 on C and 0.10 on Al.", "nearest_atoms_Å": ["B -0.68 0.40 0.25", "C 0.68 -0.40 -0.25", "N -0.66 0.39 1.91", "N -2.04 -0.41 -0.32", "N -0.66 2.00 -0.31", "Al 0.87 -2.34 0.19", "Al 2.47 0.43 0.15", "Al 0.94 -0.51 -2.33"]}, "Bader_charges_and_volumes_in_HSE06": "B +2.10 e and 2.2 Å³; C -2.34 e and 17.9 Å³", "elastic_dipole_eV": {"HSE06": [-7.3, -7.3, -10.7, 0.3, -2.6, -0.5], "DD-r²SCAN": [-7.2, -7.1, -10.7, 0.3, -2.6, -0.5], "r²SCAN": [-7.0, -6.8, -10.5, 0.2, -2.5, -0.4]}, "relaxation_volume_Å3": {"HSE06": -6.5, "DD-r²SCAN": -6.2, "r²SCAN": -6.3}, "slopes_of_the_formation_energy": {"meV_per_%_of_biaxial_strain": {"(0 0 1)": {"HSE06": 83, "DD-r²SCAN": 83, "r²SCAN": 79}}, "meV_per_%_of_strain_under_uniaxial_stress": {"[1 0 0]": {"HSE06": 30, "DD-r²SCAN": 30, "r²SCAN": 30}, "[1 1 0]": {"HSE06": 35, "DD-r²SCAN": 35, "r²SCAN": 32}, "[0 1 0]": {"HSE06": 24, "DD-r²SCAN": 24, "r²SCAN": 23}}}}, {"charge": -1, "net_spin_μB": 0, "structure_in_HSE06": {"point_group_within_0.1_Å": "m", "in_words": "One C has 1 B at 1.63 Å and 3 Al at 1.94 to 1.95 Å, and lies 0.26 Å from a site of N, which in the perfect crystal has 4 neighbours at a mean 1.89 Å. One B has 1 C at 1.63 Å and 3 N at 1.68 to 1.72 Å, and lies on a site of Al, which in the perfect crystal has 4 neighbours at a mean 1.89 Å.", "nearest_atoms_Å": ["B 0.00 -0.77 0.26", "C 0.00 0.77 -0.26", "N 0.00 -0.82 1.94", "N 1.39 -1.62 -0.29", "N -1.39 -1.62 -0.29", "Al 1.53 1.85 0.22", "Al -1.53 1.85 0.22", "Al 0.00 0.97 -2.20"]}, "Bader_charges_and_volumes_in_HSE06": "C -2.90 e and 18.7 Å³; B +2.06 e and 2.4 Å³", "elastic_dipole_eV": {"HSE06": [-4.6, -3.4, -13.8, -0.8, 0.0, 0.0], "DD-r²SCAN": [-4.3, -3.2, -13.8, -0.8, 0.0, 0.0], "r²SCAN": [-4.2, -3.2, -13.6, -0.7, 0.0, 0.0]}, "relaxation_volume_Å3": {"HSE06": -5.8, "DD-r²SCAN": -5.5, "r²SCAN": -5.7}, "relaxation_volume_with_the_Fermi_level_at_the_conduction_band_Å3": {"HSE06": -12.8, "DD-r²SCAN": -12.5, "r²SCAN": -12.4}, "slopes_of_the_formation_energy": {"meV_per_%_of_biaxial_strain": {"(0 0 1)": {"HSE06": 1, "DD-r²SCAN": -3, "r²SCAN": -1}}, "meV_per_%_of_strain_under_uniaxial_stress": {"[1 0 0]": {"HSE06": 8, "DD-r²SCAN": 6, "r²SCAN": 6}, "[1 1 0], [0 1 0]": {"HSE06": -3, "DD-r²SCAN": -5, "r²SCAN": -3}}}}], "levels": [{"transition": "(+2/0)", "above_the_valence_band_eV": {"HSE06": 1.12, "DD-r²SCAN": 1.54, "r²SCAN": 0.5}, "growth_of_its_distance_from_the_valence_band_meV_per_GPa": {"HSE06": -18, "DD-r²SCAN": -17, "r²SCAN": -19}, "growth_of_its_distance_from_the_conduction_band_meV_per_GPa": {"HSE06": 62, "DD-r²SCAN": 61, "r²SCAN": 61}}, {"transition": "(0/-1)", "above_the_valence_band_eV": {"HSE06": 1.97, "DD-r²SCAN": 2.55, "r²SCAN": 1.5}, "growth_of_its_distance_from_the_valence_band_meV_per_GPa": {"HSE06": 4, "DD-r²SCAN": 4, "r²SCAN": 4}, "growth_of_its_distance_from_the_conduction_band_meV_per_GPa": {"HSE06": 40, "DD-r²SCAN": 40, "r²SCAN": 38}}], "agreement_of_the_methods": "Each of the defect's volumes and slopes has 3 methods. Of the 15 that aren't close to zero, they agree on every sign, and their range is a median 4% of the largest size. They agree on the order of the charges' volumes.", "series_in_HSE06": {"hydrostatic_pressure": {"volume_change_%": [-1.5, 0.0, 1.5], "pressure_GPa": [3.27, 0.0, -3.08], "band_gap_eV": [5.761, 5.623, 5.485], "charge_+2": {"change_in_formation_energy_meV": [-16, 0, 7], "the_same_at_the_conduction_band_meV": [260, 0, -268], "mean_distance_from_B_to_its_2_nearest_N_Å": [1.497, 1.501, 1.506], "mean_distance_from_C_to_its_1_nearest_N_Å": [1.527, 1.527, 1.527]}, "charge_0": {"change_in_formation_energy_meV": [-132, 0, 126], "mean_distance_from_B_to_its_1_nearest_C_Å": [1.643, 1.648, 1.654], "mean_distance_from_C_to_its_1_nearest_B_Å": [1.643, 1.648, 1.654]}, "charge_-1": {"change_in_formation_energy_meV": [-120, 0, 113], "mean_distance_from_C_to_its_1_nearest_B_Å": [1.627, 1.632, 1.638], "mean_distance_from_B_to_its_1_nearest_C_Å": [1.627, 1.632, 1.638]}, "(+2/0)_above_the_valence_band_eV": [1.058, 1.116, 1.175], "(0/-1)_above_the_valence_band_eV": [1.986, 1.974, 1.961]}, "biaxial_strain_on_(0 0 1)": {"strain_%": [-2.0, -1.0, 0.0, 1.0, 2.0], "stress_GPa": [-10.51, -5.05, 0.0, 4.65, 8.92], "volume_change_per_unit_strain": 1.42, "band_gap_eV": [6.014, 5.84, 5.623, 5.405, 5.189], "rise_of_the_valence_top_beyond_its_mean_slope_meV": [28, -2, 0, -4, -15], "charge_+2": {"change_in_formation_energy_meV": [-575, -305, 0, 264, 488], "the_same_at_the_conduction_band_meV": [208, 130, 0, -171, -380], "mean_distance_from_B_to_its_2_nearest_N_Å": [1.485, 1.493, 1.501, 1.51, 1.518], "mean_distance_from_C_to_its_1_nearest_N_Å": [1.511, 1.52, 1.527, 1.533, 1.538]}, "charge_0": {"change_in_formation_energy_meV": [-288, -94, 0, 80, 156], "mean_distance_from_B_to_its_1_nearest_C_Å": [1.633, 1.64, 1.648, 1.658, 1.666], "mean_distance_from_C_to_its_1_nearest_B_Å": [1.633, 1.64, 1.648, 1.658, 1.666]}, "charge_-1": {"change_in_formation_energy_meV": [-51, -4, 0, 0, -4], "mean_distance_from_C_to_its_1_nearest_B_Å": [1.613, 1.623, 1.632, 1.641, 1.65], "mean_distance_from_B_to_its_1_nearest_C_Å": [1.613, 1.623, 1.632, 1.641, 1.65]}, "(+2/0)_above_the_valence_band_eV": [1.259, 1.221, 1.116, 1.023, 0.95], "(0/-1)_above_the_valence_band_eV": [2.211, 2.064, 1.974, 1.894, 1.814]}, "uniaxial_stress_along_[1 0 0]_unless_another_is_named": {"strain_%": [-1.0, 0.0, 1.0], "stress_GPa": [-3.53, 0.0, 3.35], "volume_change_per_unit_strain": 0.51, "band_gap_eV": [5.698, 5.623, 5.544], "charge_+2": {"direction": ["[1 1 0]", null, "[1 0 0]"], "change_in_formation_energy_meV": [-171, 0, 64], "the_same_at_the_conduction_band_meV": [-20, 0, -94], "mean_distance_from_B_to_its_2_nearest_N_Å": [1.496, 1.501, 1.503], "mean_distance_from_C_to_its_1_nearest_N_Å": [1.523, 1.527, 1.528]}, "charge_0": {"direction": ["[1 1 0]", null, "[0 1 0]"], "change_in_formation_energy_meV": [-42, 0, 23], "mean_distance_from_B_to_its_1_nearest_C_Å": [1.652, 1.648, 1.655], "mean_distance_from_C_to_its_1_nearest_B_Å": [1.652, 1.648, 1.655]}, "charge_-1": {"direction": ["[1 0 0]", null, "[1 1 0]"], "change_in_formation_energy_meV": [-9, 0, -4], "mean_distance_from_C_to_its_1_nearest_B_Å": [1.634, 1.632, 1.638], "mean_distance_from_B_to_its_1_nearest_C_Å": [1.634, 1.632, 1.638]}, "(+2/0)_above_the_valence_band_eV": [1.18, 1.116, 1.095], "(0/-1)_above_the_valence_band_eV": [2.007, 1.974, 1.947]}}, "run_times": ["HSE06 relaxation and search for lower states of the perfect supercell, in the DFT code (300 atoms): 30 s on one H100.", "HSE06 relaxation and search for lower states, in the DFT code, 4 runs (300 atoms): 29 to 60 s each on one H200.", "HSE06 relaxations and searches for lower states under strain of the perfect supercell, in the DFT code, 5 runs (300 atoms): 50 to 97 s each on one H200.", "HSE06 relaxations and searches for lower states under strain, in the DFT code, 3 runs (300 atoms): 215 to 302 s each on one H200.", "DD-r²SCAN relaxation and search for lower states of the perfect supercell, in the DFT code (300 atoms): 43 s on one H200.", "DD-r²SCAN relaxation and search for lower states, in the DFT code, 3 runs (300 atoms): 36 to 60 s each on one H200.", "r²SCAN relaxation and search for lower states of the perfect supercell, in the DFT code (300 atoms): 66 s on 16 vCPUs (AMD EPYC).", "r²SCAN relaxation and search for lower states, in the DFT code, 3 runs (300 atoms): 149 to 300 s each on 16 vCPUs (AMD EPYC, Intel Xeon)."]}